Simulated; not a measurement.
{"formula": "CrRh3Ga2", "space_group": "P-3m1", "property": "orbital make-up of the electronic states", "method": {"name": "r²SCAN, with Löwdin's projections of the states", "program": "our DFT code", "known_error": "In our tests on 61 crystals, our DFT code and VASP agreed within 0.05 eV on a centre and 1 point on a share nine times in ten, but another choice of orbitals often changes a share by 10 to 60% of itself, and typically moves a centre by 0.1 eV, or by 0.3 for an early metal's d and 0.7 for a metal's p."}, "notes": ["Our DFT code projects the states on free atoms' orbitals, made orthogonal by Löwdin's method, and our own script averages over energy, so counts and shares are approximate.", "A shell's centre is the mean energy of the middle 80% of its filled states, over all its element's atoms, and its marks are the means around their 10% and 90% points. Its count includes its share of the bonds, so a formally empty shell has one too.", "Energies are from the Fermi level, and states are counted down to −12 eV, or −17 for Cr 3d, Ga 4s and Ga 4p. A shell may have gaps between its marks, so its centre is a mean and needn't be a level. Weight in a distant band can pull a mark far out, and the centre too.", "Densities of states are of both spins, and are converged to about 5%, except beside narrow peaks and in dips. Those at the Fermi level are averaged over about 0.1 eV, so beside a steep edge they take in its tail.", "The rest of the states lies in shells that aren't named, such as most elements' outer s, or in no orbital, as between the atoms. Most metals' empty p shells aren't projected on, so their neighbours' counts and shares take in part of that weight.", "The remaining notes are on the crystal's structure and ground state.", "A non-collinear magnetic order, of which none was calculated, may be lower.", "r²SCAN can give a metal moments that are too large, or that the real one lacks, and can choose the wrong order."], "structure": {"cell": {"a": 4.256, "c": 5.213}, "sites": [["Cr", "1a", 0, 0, 0], ["Rh", "1b", 0, 0, 0.5], ["Rh", "2d", "1/3", "2/3", 0.1774], ["Ga", "2d", "1/3", "2/3", 0.6817]], "relaxed_in": "r²SCAN", "starting_structure": "a guess, made by putting other elements into another crystal's structure, and relaxing or resizing it with learned potentials"}, "values": {"filled_shells": {"Cr 3d": {"electrons_per_atom": 4.8, "centre_eV": -2.16, "lower_mark_eV": -4.8, "upper_mark_eV": -0.5}, "Rh 4d": {"electrons_per_atom": 8.4, "centre_eV": -3.02, "lower_mark_eV": -5.1, "upper_mark_eV": -1.2}, "Ga 4s": {"electrons_per_atom": 1.1, "centre_eV": -7.7, "lower_mark_eV": -9.6, "upper_mark_eV": -3.0}, "Ga 4p": {"electrons_per_atom": 2.1, "centre_eV": -4.23, "lower_mark_eV": -7.2, "upper_mark_eV": -1.6}}, "states_at_the_fermi_level_per_eV_per_atom": 0.59, "mean_states_per_eV_per_atom_in_ranges_from_the_fermi_level": {"−1.5 to 0 eV": 0.67, "−0.3 to 0 eV": 0.52, "0 to 0.3 eV": 0.53, "0 to 1.5 eV": 0.5}, "shares_at_the_fermi_level_percent": {"Rh 4d": 56, "Cr 3d": 36, "Ga 4p": 5, "Ga 4s": 1, "the rest": 2}, "states_at_the_fermi_level_per_eV_per_atom_of_its_element": {"Cr 3d": 1.28, "Rh 4d": 0.65, "Ga 4s": 0.016, "Ga 4p": 0.088}}, "ground_state": {"method": "r²SCAN", "program": "our DFT code", "energy_above_hull_meV_per_atom": 0, "magnetic_order": "antiferromagnetic"}, "notes_on_the_results": {"notes": ["Within 1.5 eV of the Fermi level the density of states, per eV and atom and averaged over about 0.1 eV, is highest (1.27) at −0.90 eV. Within 1.5 eV of the Fermi level it is lowest (0.28) at −0.45 eV."]}, "run_times": {"this_property": ["Our DFT code, r²SCAN single point with density of states (24 atoms, 140 k-points, 936-point k-mesh for the density of states, spin-polarised): 2.6 min on 16 vCPUs (AMD EPYC)."]}}